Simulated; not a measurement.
{"material": "Pm-3m LaMg(100) on P4/nmm SnO(001)", "family": "metals on semiconductors and insulators", "design": {"substrate": "SnO", "film": "LaMg", "fit": 1}, "method": "One abrupt interface between two stoichiometric slabs in vacuum, at 0 K, with the film strained to the substrate. Indices are on the axes of each space group's standard setting. Each crystal was relaxed beforehand in r²SCAN+rVV10 in VASP. The learned potential PET-MAD ranked its faces and endings, and with D3 chose the arrangement, and but for magnetic metals and some other magnets set the film's thinning and inner displacements and each slab's far face, which DFT holds as they are. r²SCAN+rVV10 in our DFT code (PAW, 480 eV, dipole correction) relaxed up to 6 Å on each side of the interface, and the same atoms of each slab alone, for up to three pairs of endings. The values are those of the pair with the highest work of separation less the cost of its two cuts, which is the potential's less what the bare slabs gain in DFT. Band edges are those of the unstrained bulk crystals in HSE06, plus any spin–orbit shift from r²SCAN in VASP, lined up by the atoms' potentials in each slab's middle, and followed to the interface along any field there.", "check_against_measurements": {"summary": "The barriers were compared with published measurements on 249 pairs, whatever face was measured and with a pair's two barriers related by its measured gap, and were 0.45 eV off for electrons and 0.53 for holes (root mean square), with the largest misses on wide gaps. Their differences between two substrates under one metal beat predicting none, though for electrons only narrowly without the gaps of over 5 eV, but those between two metals on one substrate didn't: they were 0.44 eV off against 0.38, though 70% of those measured at 0.2 eV or more had the right sign. The works were compared with those of 62 pairs, mostly from liquid drops on ceramics or glass and then raised by 28% (the median by which the solid metals' calculated surface energies exceed their liquids' measured surface tensions), and were 0.76 J/m² too high on average, most of all on nitrides, SiC and diamond, and their differences were worse than predicting none (1.04 against 0.54 J/m²). The dipole is unchecked. Where two metals' barriers were calculated to differ by 0.65 eV or more, the measured difference was typically a third of that, so a ranking of metals is the calculation's, and may not hold in real contacts. The 25 electron barriers that were calculated at 0.6 eV or less, with 1.5 eV or more for holes, were 0.5 eV too low on average. About a fifth of the library was added after this comparison: most of its magnets, ordered alloys and semimetals, every crystal of over 24 atoms, and those with Pr, Nd or a noble gas. Eleven electron barriers with those metals, seven of them Cr's, were then 0.77 eV off, or 0.43 without Cr on BN, which was 2.2 eV too low. Three more were stopped unfinished.", "properties": {"electron barrier": {"bar": "missed, with an error in a change of substrate of 0.63 eV, against a bar of 0.40 and 1.31 for predicting no change", "least_change_taken_as_resolved": "0.65 eV"}, "hole barrier": {"bar": "missed, with an error in a change of substrate of 0.80 eV, against a bar of 0.40 and 1.71 for predicting no change", "least_change_taken_as_resolved": "0.8 eV"}}, "failed": {"a barrier's change between two metals on one substrate": "an error of 0.44 eV, against a bar of 0.40 and 0.38 for predicting no change", "work of separation": "an error in a change of 1.04 J/m², against a bar of 0.45 and 0.54 for predicting no change"}}, "known_limit": "Against measurements of liquid metals on crystals with a gap, this method's works of separation did worse than predicting no change. They are those of ideal, clean faces, and can be many times the measured ones, above all on diamond, SiC and nitrides.", "warnings": ["Nothing tests how far the two crystals would react in time, or whether this interface could be grown. Other faces, endings or oxygen contents can give very different values."], "caution": "Some of these results are doubtful; see the notes after them.", "substrate": {"formula": "SnO", "space_group": "P4/nmm", "lattice_lengths_A": [3.797, 3.797, 4.771], "face": "(001)", "cells_in_the_ending": 1, "outer_planes_before_relaxing": "Sn, O₂ at 1.2 Å, Sn at 2.3 Å", "on_the_relaxed_bare_face": "each element's outermost atom lies at a depth of 0.0 Å for Sn and 1.2 Å for O", "hse06_gap_eV": 0.24, "r2scan_rvv10_gap_without_spin_orbit_coupling_eV": -0.01, "spin_orbit_coupling_included": true, "bare_ionisation_energy_eV": 4.37, "bare_electron_affinity_eV": 4.12}, "film": {"formula": "LaMg", "space_group": "Pm-3m", "lattice_lengths_A": [3.963, 3.963, 3.963], "face": "(100)", "cells_in_the_ending": 1, "outer_planes_before_relaxing": "La, Mg at 2.0 Å", "on_the_relaxed_bare_face": "each element's outermost atom lies at a depth of 0.0 Å for La and 2.0 Å for Mg", "note": "The lattice lengths are the unstrained crystal's, and the bare levels the strained film's.", "bare_work_function_eV": 2.67}, "fit": "1 cell of LaMg(100) on 1 of SnO(001), with [001] along [100], in 14.4 Å² and 26 atoms; the film is strained by −4.2% and −4.2% in the plane and +6.5% along its normal", "values": {"electron_barrier_eV": -0.09, "hole_barrier_eV": 0.33, "work_of_separation_J_per_m2": 0.93, "shortest_distance_across_A": 3.56, "interface_dipole_eV": -1.36}, "standard_errors": {"electron_barrier_eV": 0.2, "hole_barrier_eV": 0.2, "interface_dipole_eV": 0.2}, "definitions": {"electron_barrier_eV": "The substrate's conduction edge less the Fermi level.", "hole_barrier_eV": "The Fermi level less the substrate's valence edge.", "work_of_separation_J_per_m2": "The energy to part the interface into two relaxed slabs, with the film still strained.", "shortest_distance_across_A": "The shortest distance between an atom of the substrate and one of the film.", "interface_dipole_eV": "How far joining raises the film's levels against the substrate's, from where a common vacuum level puts them.", "standard_errors": "Rough allowances for tied endings, a field in a slab, charge in r²SCAN's bands or a semimetal's gap on the k-mesh. They aren't statistical, and leave out the method's own error."}, "search": ["the learned potential PET-MAD, with D3's dispersion, relaxed 32 placings of 2 pairs of endings, and has a work of separation of 1.06 J/m² for this one", "SnO ends, before relaxing and in one cell of its face, in Sn, O₂ at 1.2 Å, Sn at 2.3 Å", "LaMg ends, before relaxing and in one cell of its face, in La, Mg at 2.0 Å"], "other_endings": ["in the same DFT with LaMg ending in Mg, La at 2.0 Å, which ranks 0.28 J/m² behind: electron barrier −0.16 eV, hole barrier 0.40 eV, dipole −0.61 eV and work of separation 0.63 J/m², with a bare work function of 3.36 eV for LaMg and Mg–Sn nearest across (its joined cell's furthest atom, of Mg, moved 0.21 Å; less sure, for charge in r²SCAN's own bands and a negative barrier)"], "bonding": "shortest distance across 3.56 Å (La–Sn, the film's atom first); contacts within 1.17 times their covalent radii and 0.7 Å of both atoms' shortest: La–Sn 27.7 per nm² at 3.56–3.65 Å", "structure": {"cell_A": [[3.797, 0.0, 0.0], [0.0, 3.797, 0.0], [0.0, 0.0, 48.0]], "symbols": "Sn O O Sn Sn O O Sn Sn O O Sn Sn O O Sn Sn O O Sn Mg La Mg La Mg La", "substrate_atoms": 20, "positions_from_the_learned_potential_A": [[3.79, 1.9, 6.83], [3.79, 0.0, 8.0], [1.89, 1.9, 8.0], [1.89, 0.0, 9.15], [0.0, 1.9, 11.74], [0.0, 0.0, 12.89], [1.9, 1.9, 12.89], [1.9, 0.0, 14.04], [0.0, 1.9, 16.51], [0.0, 0.0, 17.66], [1.9, 1.9, 17.66], [1.9, 0.0, 18.81], [0.0, 1.9, 21.28], [0.0, 0.0, 22.43], [1.9, 1.9, 22.43], [1.9, 0.0, 23.58], [0.0, 1.89, 26.07], [0.0, 3.79, 27.24], [1.9, 1.89, 27.23], [1.9, 3.78, 28.42], [1.89, 3.74, 41.17], [3.79, 1.84, 39.04], [1.89, 3.74, 36.91], [3.79, 1.84, 34.83], [1.89, 3.74, 32.78], [3.78, 1.85, 30.63]], "relaxed_positions_A": [[3.79, 1.9, 6.83], [3.79, 0.0, 8.0], [1.89, 1.9, 8.0], [1.89, 0.0, 9.15], [0.0, 1.9, 11.74], [0.0, 0.0, 12.89], [1.9, 1.9, 12.89], [1.9, 0.0, 14.04], [0.0, 1.9, 16.51], [0.0, 0.0, 17.66], [1.9, 1.9, 17.66], [1.9, 0.0, 18.81], [0.0, 1.9, 21.28], [0.0, 0.0, 22.43], [1.9, 1.9, 22.43], [1.9, 0.0, 23.58], [-0.0, 1.89, 25.98], [-0.0, 3.79, 27.17], [1.9, 1.9, 27.16], [1.89, 3.78, 28.31], [1.87, 3.73, 41.31], [3.77, 1.83, 39.18], [1.88, 3.73, 37.06], [3.77, 1.83, 34.97], [1.87, 3.73, 32.86], [3.77, 1.82, 30.72]], "largest_force_eV_per_A": 0.042}, "notes_on_the_results": {"warnings": ["r²SCAN all but closes SnO's gap, so its edges are less sure.", "The Fermi level has reached r²SCAN's own conduction band, whose carriers hold it back, so the barriers are less sure. The edges are read just behind the relaxed atoms.", "A negative barrier's size isn't reliable, since the edges were corrected after the charge had settled, and the k-mesh misses the band's extremum. It means that there is little or no barrier, and that the other is about the gap."]}, "run_times": ["structure search with the learned potential PET-MAD and D3 (26 atoms): 98 s on 16 vCPUs (AMD EPYC).", "r²SCAN+rVV10 potentials and edges of a bulk crystal in our DFT code (4 atoms): 7 s on 16 vCPUs (Intel Xeon).", "HSE06 band edges of a bulk crystal in our DFT code (4 atoms): 8 s on 16 vCPUs (AMD EPYC).", "r²SCAN+rVV10 relaxation of a slab in our DFT code, 3 runs (20 to 26 atoms): 25 to 47 s each on 16 vCPUs (AMD EPYC).", "r²SCAN+rVV10 single point of a slab in our DFT code, 3 runs (20 to 26 atoms): 15 to 31 s each on 16 vCPUs (AMD EPYC).", "r²SCAN+rVV10 relaxation of a slab in our DFT code, 2 runs (6 atoms): 15 to 24 s each on 16 vCPUs (AMD EPYC).", "r²SCAN+rVV10 single point of a slab in our DFT code, 2 runs (6 atoms): 14 to 22 s each on 16 vCPUs (AMD EPYC)."]}